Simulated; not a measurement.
{"reaction": "Co(CH2CHCH2)(CO)2 + H2O → CoH(CH2CHCH2)(OH)(CO)2", "what": "Oxidative addition in the gas: the metal inserts into the O–H bond of H2O.", "abbreviations": {"CH2CHCH2": "allyl"}, "about": "One reaction of two uncharged molecules in the gas. The first is a precursor for atomic layer or chemical vapour deposition, a fragment of one or the product of its earlier exchanges, and the other a co-reactant, etchant, by-product or radical that it may meet. Such reactions run where doses overlap, and are only analogues of those on a surface. The reaction was listed by rule, so the same pair may react faster in another way, and its molecules may never have been made. Each is taken as a monomer, though some, such as BH3 and many of Al's, dimerise. Formulas show which atoms are joined, and no multiple bonds.", "method": {"program": "PySCF 2.15.1, in Gaussian basis sets with density fitting. Elements beyond Kr have scalar-relativistic core potentials, and lighter ones no relativity.", "search": "The learned potential OrbMol-v2 searched each molecule's shapes, conformers and spins. It sought the path from random guesses with the bonds half made, and by drawing the free molecules together, and followed each saddle down on both sides. Isomers of one complex are taken to interconvert freely.", "structures": "The lowest few forms of each molecule and the lowest path's saddles were relaxed in ωB97X-D3(BJ), in def2-TZVP with def2-SVP on C and H. So were that path's intermediates, and the reactants' complex and the deepest one where the potential binds them by over 34 kJ/mol, in one whole spin. That functional also gave the harmonic vibrations (by finite differences), the dipoles, the Mayer bond orders and the Hirshfeld charges, whose free atoms are spherical, spin-restricted Hartree–Fock ones.", "energies": "Single points on those structures in def2-TZVPD, with no counterpoise correction. ωB97M-V is the main method, and each molecule has the spin that is lowest in it. Open shells are unrestricted, and so is a singlet saddle, pair's complex or molecule with a partly filled d shell, where ωB97X-D3(BJ) finds that lower. Those states were tested for stability only in that functional, from which the others start. The d⁰ molecules of Cr, Ru and Os were tested too, unless a doubt says otherwise, but are taken as open shells only where all four functionals prefer that by 8 kJ/mol or more, since exact exchange favours it. Other singlet molecules are restricted and untested. r²SCAN has no exact exchange, and usually puts barriers too low. Spin–orbit coupling is left out, but for the levels of free O, OH and halogen atoms, which are from separate first-order PBE0 runs in our DFT code.", "CCSD(T)": "On restricted Hartree–Fock orbitals with a frozen core, in def2-TZVPP, plus MP2's change on going to def2-QZVPP. It isn't extrapolated to a complete basis. Transition metals' outer s and p shells, and the d shells of Ga to Br and In to I, are correlated in these valence bases with no counterpoise correction, which overbinds their saddles and complexes (by up to 26 kJ/mol, or 39%, in a few tests in MP2).", "thermal_terms": "Ideal gases at 1 bar, of rigid rotors with unscaled harmonic vibrations, each in one conformer. The entropy of modes under about 100 cm⁻¹ is damped by Grimme's formula. All the methods share these terms.", "rates": "Transition-state theory from the free reactants over each saddle, with Eckart's tunnelling. That is in series with their meeting, as hard spheres 5 Å across, and with the products' parting, by detailed balance with such a meeting (or for a single product, with its falling apart at kT/h). They're forward rates, in the limit of high pressure, with any complex in a steady state. An error of 10 kJ/mol changes one eightfold at 300 °C. The shared entropies' error can be tenfold too, and isn't in the spread."}, "known_errors": ["Against measurements on small molecules, ωB97M-V missed three of our five marks. Its reaction enthalpies are off by 7 kJ/mol on average (8%) in 27 cases with no transition metal, which passed, and by 20 (24%) in 14 with one, which missed. Its 16 rates of abstraction are off threefold on average, which passed. Its 12 other rates are off twentyfold, and their changes between like cases by 106%, which missed. The worst are its only two of transition metals: Ti(NMe2)4 with NH3 is ten million times too slow, for no known reason, and Fe(CO)4 with H2, which changes spin, 20,000 times too fast. Its 20 activation energies are off by 7 kJ/mol (42%), which missed. In that order CCSD(T), which lacks that Ti case, is off by 6%, 16%, elevenfold, eightfold and 21%. Four more cases have no calculated rate. Nearly all the rates are of silanes and germanes, and none is of Mo, W, Ru, Rh or Ir, nor of an exchange between centres, a silylation, an addition to an oxo or a transfer of O.", "In 47 random cases with a rate, most of them small, a separate search from other random starts gave one over ten times higher in 1 (2%), by 300,000 times, and over ten times lower in 2.", "DFT refines only the potential's lowest saddle for a stage, unless that fails. "], "molecules": {"Co(CH2CHCH2)(CO)2": {"spin": "singlet", "charges_e": ["Co -0.01"], "dipole_D": 2.02, "symmetry_number": 1}, "H2O": {"spin": "singlet", "reacting_bonds": ["O–H 0.96 Å, order 1.00"], "dipole_D": 2.05, "symmetry_number": 2}, "CoH(CH2CHCH2)(OH)(CO)2": {"search": "This form is from a further search, which made its ligands change places. It's 20 kJ/mol under the first search's in ωB97M-V, from which the path was sought.", "spin": "singlet", "reacting_bonds": ["Co–O 1.95 Å, order 0.78", "Co–H 1.47 Å, order 0.79"], "charges_e": ["Co +0.06"], "dipole_D": 2.49, "symmetry_number": 1}}, "the_parted_bond_in_the_product": "O–H 3.42 Å, order 0.04", "reaction_enthalpy_at_298_K_kJ_mol": {"ωB97M-V": 65.1, "PW6B95-D3(BJ)": 81.1, "PBE0-D3(BJ)": 83.4, "r²SCAN-D4": 58.1, "CCSD(T)": 63.6, "range": "25.3 kJ/mol, 36% of their mean size", "signs": "agree"}, "of_which_zero_point_kJ_mol": 4.9, "reaction_entropy_at_298_K_J_mol_K": -150.1, "ωB97M-V_reaction_free_energy_at_1_bar_kJ_mol": {"100 °C": 121.2, "200 °C": 136.2, "300 °C": 151.0, "400 °C": 165.6}, "paths": [{"whole_spin": "singlet", "tries": 216, "path": "The lowest found. A lower one may exist.", "stages": [{"saddle_between": "the reactants' complex and the product, by descents on the potential, whose saddle is like this one", "imaginary_mode_cm-1": "1005i", "enthalpy_over_the_free_reactants_at_298_K_kJ_mol": {"ωB97M-V": 145.1, "PW6B95-D3(BJ)": 158.0, "PBE0-D3(BJ)": 154.6, "r²SCAN-D4": 123.8, "CCSD(T)": 131.3, "range": "34.2 kJ/mol, 24% of their mean size", "signs": "agree"}, "of_which_zero_point_kJ_mol": -0.8, "entropy_at_298_K_J_mol_K": -149.2, "parting": ["O–H 1.56 Å, order 0.24"], "forming": ["Co–O 1.95 Å, order 0.70", "Co–H 1.46 Å, order 0.61"], "charge_on_the_first_reactants_atoms_e": 0.17, "structure_Å": "Co 0.00 0.00 0.00; C -0.48 0.67 -1.88; H -0.21 1.73 -1.94; H -0.20 0.08 -2.76; C -1.63 0.29 -1.14; H -2.17 -0.63 -1.39; C -1.85 0.95 0.08; H -2.57 0.54 0.80; H -1.65 2.02 0.16; C 1.34 -0.98 -0.64; O 2.17 -1.61 -1.11; C 0.89 1.53 0.66; O 1.43 2.41 1.14; O -0.41 -0.92 1.67; H -0.62 -1.31 0.18; H 0.32 -1.51 1.90"}]}], "rates": {"°C": [100, 200, 300, 400], "log10_rate_constant_cm3_per_molecule_and_s": {"ωB97M-V": [-34.2, -29.9, -27.0, -24.9], "PW6B95-D3(BJ)": [-36.0, -31.3, -28.1, -25.9], "PBE0-D3(BJ)": [-35.5, -30.9, -27.8, -25.6], "r²SCAN-D4": [-31.2, -27.5, -25.0, -23.2], "CCSD(T)": [-32.3, -28.3, -25.7, -23.8], "range": [4.8, 3.8, 3.1, 2.7]}, "ωB97M-V_log10_chance_per_collision": [-25.0, -20.6, -17.8, -15.8], "ωB97M-V_limited_at_300_°C_by": "a saddle", "ωB97M-V_tunnelling_factor_at_the_highest_saddle": [2.0, 1.5, 1.3, 1.2]}, "doubts": ["A single product has to lose its energy in collisions, so at a reactor's low pressure the rate can be far lower, or the product may fall apart in another way.", "Some of these results are doubtful; see the notes after them."], "notes_on_the_results": {"doubts": ["CCSD(T) is unsure for Co(CH2CHCH2)(CO)2, whose T1 diagnostic is 0.052.", "CCSD(T) is unsure for CoH(CH2CHCH2)(OH)(CO)2, whose T1 diagnostic is 0.050.", "In ωB97X-D3(BJ) CoH(CH2CHCH2)(OH)(CO)2 has a triplet form at least 117 kJ/mol lower, in which a new C–H bond has formed and a ligand has left the Co, so it may not last.", "CCSD(T) is unsure for the singlet saddle, whose T1 diagnostic is 0.053.", "The product's values are for its lowest isomer, whose new ligands are 176° apart. The path may end in a higher isomer that has them side by side, and no way between the two was sought."]}, "run_times": ["search over shapes, conformers and spins, with the learned potential OrbMol-v2, 3 runs (3 to 16 atoms): 13 to 80 s each on 4 vCPUs (AMD EPYC, Intel Xeon).", "ωB97X-D3(BJ) relaxations and vibrations, and single points in four functionals, in PySCF, 2 runs (13 to 16 atoms): 1,079 to 2,610 s each on 8 vCPUs (AMD EPYC).", "ωB97X-D3(BJ) relaxations and vibrations, and single points in four functionals, in PySCF (3 atoms): 18 s on 4 vCPUs (AMD EPYC).", "search for a reaction's path, with the learned potential OrbMol-v2, 3 runs (16 atoms): 552 to 609 s each on 16 vCPUs (AMD EPYC).", "ωB97X-D3(BJ) saddle search and vibrations, and single points in four functionals, in PySCF (16 atoms): 994 s on 8 vCPUs (Intel Xeon).", "CCSD(T) in a triple-zeta basis, and MP2 in that and a quadruple-zeta one, in PySCF, 2 runs (16 atoms): 4,116 to 8,973 s each on 32 vCPUs (AMD EPYC).", "CCSD(T) in a triple-zeta basis, and MP2 in that and a quadruple-zeta one, in PySCF (13 atoms): 3,425 s on 16 vCPUs (AMD EPYC).", "CCSD(T) in a triple-zeta basis, and MP2 in that and a quadruple-zeta one, in PySCF (3 atoms): 5 s on 4 vCPUs (AMD EPYC).", "search for forms with the ligands in other places, with the learned potential OrbMol-v2 (16 atoms): 48 s on 4 vCPUs (AMD EPYC).", "ωB97X-D3(BJ) relaxations and vibrations, and single points in four functionals, in PySCF (16 atoms): 1,117 s on 16 vCPUs (AMD EPYC)."]}